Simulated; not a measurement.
{"series": "Adsorption of W(NtBu)2(NMe2)2 on bixbyite Y₂O₃(111)", "what_changes": "how the surface is ended", "about": "These values are gathered from the members' own records, and the series may have further members that aren't given here. A pair of members is compared in the methods that have both. The methods disagree on it if two put it in opposite orders, each by more than any stated margin, and it's otherwise too close to tell if one is within that margin. Signs are counted likewise. A percentage is null where the mean size is within the margin. Agreement between methods doesn't show that they're right.", "quantities": [{"quantity": "adsorption energy, in eV", "methods_and_checks": ["Plane-wave PAW DFT, with one adsorbate in a periodic slab's cell. A learned potential proposed the poses, r²SCAN+rVV10 relaxed the best, and the other functionals took its lowest structure, which they relaxed again on metals and left as it was elsewhere, so another form may be lower in them. Each value is for the lowest structure found in which the adsorbate stays whole, counted from the clean slab and the free adsorbate, and is negative for binding. A member that reacted in every start, or in effect in its lowest structure, is missing. Reactions weren't searched for and no barrier was calculated, so a member with no remark on a lower product may be only metastable too. Members can also differ in their cell, as each one's coverage shows, and unlike surfaces in their slab's thickness and in how fully they're ended."], "members": [{"member": "bare bixbyite Y₂O₃(111)", "note": "0.5 per nm²; W bonded to the surface's O at 2.06 Å; its class is unchecked against measurements", "r²SCAN+rVV10": -2.76, "rev-vdW-DF2": -2.22, "RPBE-D3": -2.09, "HSE06-D3": -2.96, "ωB97M-V": -2.9}, {"member": "fluorinated bixbyite Y₂O₃(111), with 3.1 bridging F per nm²", "note": "0.5 per nm²; W bonded to the surface's O at 2.10 Å; its class is unchecked against measurements", "r²SCAN+rVV10": -2.29, "rev-vdW-DF2": -1.69, "RPBE-D3": -1.52, "HSE06-D3": -2.4, "ωB97M-V": -2.38}, {"member": "hydroxylated bixbyite Y₂O₃(111), with 3.1 bridging OH per nm²", "note": "0.5 per nm²; W bonded to the surface's O at 2.08 Å, with 2 Y–O bonds of the slab opened; its class is unchecked against measurements", "r²SCAN+rVV10": -2.13, "rev-vdW-DF2": -1.62, "RPBE-D3": -1.51, "HSE06-D3": -2.39, "ωB97M-V": -2.28}], "agreement": {"margin": 0.05, "all methods": {"on_each_member's_sign": {"agree": 3, "disagree": 0}, "on_each_pair's_order": {"agree": 2, "disagree": 0, "too_close_to_tell": 1}}, "rev-vdW-DF2 against r²SCAN+rVV10": {"on_each_member's_sign": {"agree": 3, "disagree": 0}, "on_each_pair's_order": {"agree": 3, "disagree": 0}, "mean_difference": 0.55, "mean_absolute_difference_as_percent_of_the_mean_size": 23.0, "mean_absolute_difference_in_changes_between_members_as_percent_of_their_mean_size": 14.3}, "RPBE-D3 against r²SCAN+rVV10": {"on_each_member's_sign": {"agree": 3, "disagree": 0}, "on_each_pair's_order": {"agree": 2, "disagree": 0, "too_close_to_tell": 1}, "mean_difference": 0.687, "mean_absolute_difference_as_percent_of_the_mean_size": 28.7, "mean_absolute_difference_in_changes_between_members_as_percent_of_their_mean_size": 23.8}, "HSE06-D3 against r²SCAN+rVV10": {"on_each_member's_sign": {"agree": 3, "disagree": 0}, "on_each_pair's_order": {"agree": 2, "disagree": 0, "too_close_to_tell": 1}, "mean_difference": -0.19, "mean_absolute_difference_as_percent_of_the_mean_size": 7.9, "mean_absolute_difference_in_changes_between_members_as_percent_of_their_mean_size": 23.8}, "ωB97M-V against r²SCAN+rVV10": {"on_each_member's_sign": {"agree": 3, "disagree": 0}, "on_each_pair's_order": {"agree": 3, "disagree": 0}, "mean_difference": -0.127, "mean_absolute_difference_as_percent_of_the_mean_size": 5.3, "mean_absolute_difference_in_changes_between_members_as_percent_of_their_mean_size": 9.5}}}]}